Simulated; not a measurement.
{"film": "amorphous Ga–Zn oxide (Ga:Zn = 1:2)", "defect": "one added F", "series": "Added F atoms in amorphous Ga–Zn oxide (Ga:Zn = 1:2), from site to site", "method": "Plane-wave PAW DFT in our DFT code, at the one k-point (¼, ¼, ¼) and at the film's own fixed lattice. r²SCAN found the structures, with the middle of a smooth cutoff at 330 eV in the searches and then at 540 eV. HSE06, DD-PBE0 and HISS are single points at those structures, at 510 eV. DD-PBE0 has 1/ε∞ = 0.302 of exact exchange, by the film's calculated ε∞, and HISS is a double range-separated hybrid. An even number of electrons was relaxed without spin, and then tested for a lower magnetic state in r²SCAN, but not in the hybrids. \"HSE06, relaxed\" is no single point, but has each structure converged again in HSE06. At each charge DFT relaxed starting structures about the site. Where a first round of those gave a form of the wanted sort, with an even number of electrons, a learned potential proposed more. The lowest form of that sort was taken, which needn't be the lowest in the cell. Where hops were searched, it then settled, step by step, into any lower minimum that it reaches with its charge kept, either over less than 0.2 eV or, if that minimum is no hop away, by a way no higher than its lowest hop. The film wasn't annealed about it. Only the ion F⁻ was searched, between the film's atoms or in the place of an O that it pushes out. The first starts lay within about 3.5 Å of the chosen O, and were followed wherever they relaxed to. A hop moves the defect by over 1.5 Å, or changes which anions are bonded to each other. It keeps its charge all the way, and in r²SCAN has a barrier back of at least 0.15 eV. Ways on which the charge leaves for a band weren't aimed at, and don't count. A move of under 2.5 Å counts only if the ion both loses a metal and gains one. Changing places with an O was hardly searched. A hop may only cross the void that it's in, and leaving that can take several times as much, so the lowest doesn't show how mobile it is. A hop's barrier is r²SCAN's highest saddle over the start, with no zero-point energy or correction for images. Where it has several, those within 0.1 eV of that one were tested too, and some lower ones, as where its prefactor is large. Its rate adds the waiting time over any of them that lengthens the wait by a quarter or more in some method. An untested one may still be the slowest. A rate is along that one way, and counts no time in any minimum but the start. A hop's end may fall further. A single hop may be undone, so these aren't the activation energies of diffusion. Climbing-image nudged elastic bands (NEBs) ran towards the likeliest neighbouring minima. A saddle was sought at each hump, and any that converged was relaxed down both sides, until saddles, or NEBs with no hump, joined the two ends, or a few rounds had run. The lowest hops found are given, with each sort of end in turn. Rates are from harmonic transition-state theory with quantum modes and no thermal expansion, times Skodje and Truhlar's tunnelling factor for a parabolic barrier. A prefactor is one saddle's rate divided by exp(−barrier/kT), so it includes the zero-point energy, which the barrier leaves out. Every method's rate has r²SCAN's prefactor, in which any other mode within 15 cm⁻¹ of zero counts as 15. The modes are the whole cell's, at the lower cutoff. Structures and charges are r²SCAN's. A way that was still unjoined after a few rounds of NEBs was dropped, unless those put it under every joined hop, in which case more were run. In, Ga and Zn count as bonded to O, F or N within 2.65, 2.35 and 2.5 Å, and to Cl within 0.35 more. Two anions are bonded within 2.1 Å, or 2.3 with Cl. A metal's count of O leaves out an added O₂. Its bond to O is broken or made if it passes that length by 0.15 Å on both sides.", "film's_making": "The film is modelled by 7 cubic, periodic and stoichiometric cells of 156 atoms, with no surface and no hydrogen of their own. A learned potential cooled each from a melt, at 30 K/ps from 1,900 to 700 K, at no pressure. Most compositions were cooled more slowly, but those like this one then tend to crystallise. 1 more of this film's cells was dropped for beginning to crystallise. r²SCAN relaxed the cells to zero pressure, though a cube keeps a shear stress of about 1 GPa, and aged them: it put a vacancy (neutral, and +2) or a proton at each O, or a hydride beside each metal atom, relaxed, undid that and relaxed again, and kept any form that was over 0.04 eV lower with no O–O or metal–metal bond. A wider search can still find lower ones. A sputtered or ALD film isn't made so, and its structure may differ.", "known_errors": "At 14 sites of seven such defects in two compositions, r²SCAN's search was repeated with about twice the starts and paths. Two, of F and Cl in an O's place, found lower starts and hadn't ended. Of the others' 14 lowest barriers, eight stayed within 0.05 eV, and six fell, by 3 to 23%, so a lower hop is often missed. Converged again in cells four times as large, in r²SCAN at the lower cutoff, 13 barriers moved by 0.06 eV (root mean square; 4% of their mean), and one of them by about 20%. Another, which moves 26 atoms, didn't converge there. At the same structures, 94 r²SCAN barriers, none of them O₂'s, differed in VASP by 0.05 eV (root mean square; 4% of their mean), and the oxide ion's by 9%. Against the RPA at the same structures, 131 barriers of F, Cl, N₂ and the oxide ion differed by 8% in r²SCAN, 4% in HSE06, 5% in DD-PBE0 and 14% in HISS (root mean squares, over their mean of 1.3 eV). These defects' prefactors weren't tested, and nor was the harmonic approximation.", "lab_check": "We know of no measured barrier or rate that is surely this defect's, so these values are unchecked.", "cell": {"atoms": "Ga24 Zn48 O84", "side_Å": 12.56, "film's_density_g/cm³": 5.14}, "site": "cell 4, site 104, an O that was chosen at random, apart from its cell's others", "charges": [{"charge": "−1", "start": {"it_is": "a fluoride ion", "its_anions": [{"atom": "F", "its_metals_(and_how_many_O_each_has)": "Zn at 2.04 Å (4 O), Zn at 2.11 Å (3 O), Zn at 2.15 Å (3 O)", "Bader_charge_e": -0.8}]}, "search": "21 relaxations at neighbouring places, 19 NEBs and 22 saddles, some of which may be the same", "hops": [{"hop": "F moves to another place", "found_by": "the search from cell 4, site 120, which reached this same start", "its_move_Å": 1.96, "its_metals": {"kept": "Zn", "lost": "Zn2", "gained": "Zn"}, "saddles_on_the_way": 4, "at_the_highest": "a rearrangement on the way", "film's_change": {"furthest_move": "F by 1.96 Å", "move_over_0.5_Å": "1 F, 7 O, 8 Zn and 1 Ga", "bonds_broken": "1 Ga–O and 6 Zn–O", "bonds_made": "9 Zn–O"}, "saddle": {"its_unstable_mode_moves_most": "O", "its_anions": [{"atom": "F", "its_metals_(and_how_many_O_each_has)": "Zn at 2.04 Å (3 O), Zn at 2.23 Å (4 O), Zn at 2.48 Å (4 O)", "Bader_charge_e": -0.81}], "moving_O's_metals": "Ga at 1.78 Å (4 O), Ga at 1.79 Å (4 O)", "atoms_within_3.5_Å_of_the_moving_O_xyz": "O 0.00 0.00 0.00; Ga 1.73 0.20 -0.36; Ga -1.52 0.77 -0.54; O 1.48 0.11 -2.27; Ga -0.16 -0.77 -2.62; O 2.35 -1.40 0.28; O -1.89 -0.40 -2.01; Zn 1.26 -1.73 1.92; O -2.72 0.61 0.78; O -0.25 -1.00 2.85; O -1.60 2.42 -1.33; O 2.75 1.58 0.30", "imaginary_wavenumber_cm⁻¹": 96}, "end": {"it_is": "a fluoride ion", "its_anions": [{"atom": "F", "its_metals_(and_how_many_O_each_has)": "Zn at 2.04 Å (3 O), Zn at 2.17 Å (4 O)", "Bader_charge_e": -0.81}]}, "end_over_the_start_eV": {"r²SCAN": 0.26, "HSE06": 0.26, "DD-PBE0": 0.23, "HISS": 0.19, "HSE06, relaxed": 0.25}, "barrier_eV": {"r²SCAN": 0.47, "HSE06": 0.5, "DD-PBE0": 0.49, "HISS": 0.51, "HSE06, relaxed": 0.5}, "barrier's_range_across_methods": {"eV": 0.03, "percent_of_their_mean": 7}, "zero-point_change_eV": -0.01, "other_saddles_that_slow_it": [{"over_r²SCAN's_highest_eV": {"r²SCAN": -0.09, "HSE06": -0.05, "DD-PBE0": -0.02, "HISS": 0.03}, "imaginary_wavenumber_cm⁻¹": 111, "zero-point_change_eV": -0.02, "prefactor_THz": {"100 °C": 5.0, "250 °C": 4.7, "400 °C": 4.6}}], "rates": {"100 °C": {"prefactor_THz": 5.5, "log10_of_the_rate_per_second": {"r²SCAN": 6.3, "HSE06": 5.9, "DD-PBE0": 6.0, "HISS": 5.3, "HSE06, relaxed": 5.9}, "range_in_decades": 1.0}, "250 °C": {"prefactor_THz": 5.7, "log10_of_the_rate_per_second": {"r²SCAN": 8.1, "HSE06": 7.8, "DD-PBE0": 7.8, "HISS": 7.3, "HSE06, relaxed": 7.8}, "range_in_decades": 0.8}, "400 °C": {"prefactor_THz": 5.8, "log10_of_the_rate_per_second": {"r²SCAN": 9.1, "HSE06": 8.9, "DD-PBE0": 8.8, "HISS": 8.5, "HSE06, relaxed": 8.8}, "range_in_decades": 0.7}}, "notes": ["Its rates count the other saddle given too, while the barrier and the prefactor beside them are those of r²SCAN's highest alone. A height over it is from single points at both saddles, as the search left them, with spin tested only at a narrow gap. Relaxed HSE06 takes HSE06's.", "Much of the cell rearranges on the way, so its barrier and prefactor may depend strongly on the cell's size."]}, {"hop": "F moves to another place", "its_move_Å": 3.85, "its_metals": {"kept": "none", "lost": "Zn3", "gained": "Zn2"}, "saddles_on_the_way": 2, "film's_change": {"furthest_move": "F by 3.85 Å", "move_over_0.5_Å": "1 F, 3 Zn and 1 O", "bonds_broken": "3 Zn–O", "bonds_made": "4 Zn–O"}, "saddle": {"its_unstable_mode_moves_most": "F", "its_anions": [{"atom": "F", "its_metals_(and_how_many_O_each_has)": "Zn at 2.19 Å (4 O), Zn at 2.19 Å (3 O), Zn at 2.22 Å (3 O)", "Bader_charge_e": -0.8}], "atoms_within_3.5_Å_of_the_moving_F_xyz": "F 0.00 0.00 0.00; Zn 1.55 1.00 1.18; Zn -0.22 -0.80 2.02; Zn 1.30 0.55 -1.72; O -0.36 1.10 2.37; O 2.60 0.32 -0.38; O 1.74 -0.85 2.01; O 0.07 0.26 -3.12; Zn 3.01 -1.34 0.63", "imaginary_wavenumber_cm⁻¹": 56}, "end": {"it_is": "a fluoride ion", "its_anions": [{"atom": "F", "its_metals_(and_how_many_O_each_has)": "Zn at 1.93 Å (3 O), Zn at 2.06 Å (4 O)", "Bader_charge_e": -0.79}]}, "end_over_the_start_eV": {"r²SCAN": 0.07, "HSE06": 0.06, "DD-PBE0": 0.06, "HISS": 0.08, "HSE06, relaxed": 0.06}, "barrier_eV": {"r²SCAN": 0.52, "HSE06": 0.47, "DD-PBE0": 0.5, "HISS": 0.52, "HSE06, relaxed": 0.47}, "barrier's_range_across_methods": {"eV": 0.05, "percent_of_their_mean": 10}, "zero-point_change_eV": -0.01, "other_saddles_that_slow_it": [{"over_r²SCAN's_highest_eV": {"r²SCAN": -0.05, "HSE06": -0.08, "DD-PBE0": -0.07, "HISS": -0.04}, "imaginary_wavenumber_cm⁻¹": 43, "zero-point_change_eV": -0.01, "prefactor_THz": {"100 °C": 4.8, "250 °C": 4.8, "400 °C": 4.8}}], "rates": {"100 °C": {"prefactor_THz": 8.3, "log10_of_the_rate_per_second": {"r²SCAN": 5.8, "HSE06": 6.5, "DD-PBE0": 6.1, "HISS": 5.7, "HSE06, relaxed": 6.5}, "range_in_decades": 0.8}, "250 °C": {"prefactor_THz": 8.4, "log10_of_the_rate_per_second": {"r²SCAN": 7.8, "HSE06": 8.3, "DD-PBE0": 8.0, "HISS": 7.7, "HSE06, relaxed": 8.3}, "range_in_decades": 0.6}, "400 °C": {"prefactor_THz": 8.4, "log10_of_the_rate_per_second": {"r²SCAN": 8.8, "HSE06": 9.2, "DD-PBE0": 9.0, "HISS": 8.8, "HSE06, relaxed": 9.2}, "range_in_decades": 0.5}}, "notes": ["Its rates count the other saddle given too, while the barrier and the prefactor beside them are those of r²SCAN's highest alone. A height over it is from single points at both saddles, as the search left them, with spin tested only at a narrow gap. Relaxed HSE06 takes HSE06's."]}, {"hop": "F moves to another place", "its_move_Å": 3.14, "its_metals": {"kept": "Zn", "lost": "Zn2", "gained": "Zn"}, "saddles_on_the_way": 3, "film's_change": {"furthest_move": "F by 3.14 Å", "move_over_0.5_Å": "1 F, 2 O and 2 Zn", "bonds_broken": "3 Zn–O", "bonds_made": "1 Ga–O and 5 Zn–O"}, "saddle": {"its_unstable_mode_moves_most": "O", "its_anions": [{"atom": "F", "its_metals_(and_how_many_O_each_has)": "Zn at 2.00 Å (3 O), Zn at 2.08 Å (3 O)", "Bader_charge_e": -0.81}], "moving_O's_metals": "Zn at 1.78 Å (3 O), Zn at 1.86 Å (3 O), Zn at 1.98 Å (4 O)", "atoms_within_3.5_Å_of_the_moving_O_xyz": "O 0.00 0.00 0.00; Zn 0.78 -1.06 -1.19; Zn -0.32 1.69 -0.70; Zn -0.84 -0.30 1.77; F 1.66 1.91 -0.85; O -2.36 -1.35 0.68; O -1.81 2.12 0.61; O 0.55 -1.48 2.46; Zn -2.88 0.53 0.36; O 0.68 -2.89 -0.20; Zn -1.15 -2.73 0.33; O -0.75 1.22 3.04", "imaginary_wavenumber_cm⁻¹": 67}, "end": {"it_is": "a fluoride ion", "its_anions": [{"atom": "F", "its_metals_(and_how_many_O_each_has)": "Zn at 1.95 Å (3 O), Zn at 2.07 Å (3 O)", "Bader_charge_e": -0.81}]}, "end_over_the_start_eV": {"r²SCAN": 0.93, "HSE06": 0.98, "DD-PBE0": 0.99, "HISS": 1.02, "HSE06, relaxed": 0.98}, "barrier_eV": {"r²SCAN": 1.18, "HSE06": 1.29, "DD-PBE0": 1.31, "HISS": 1.36, "HSE06, relaxed": 1.29}, "barrier's_range_across_methods": {"eV": 0.18, "percent_of_their_mean": 14}, "zero-point_change_eV": 0.0, "rates": {"100 °C": {"prefactor_THz": 4.0, "log10_of_the_rate_per_second": {"r²SCAN": -3.3, "HSE06": -4.8, "DD-PBE0": -5.1, "HISS": -5.8, "HSE06, relaxed": -4.8}, "range_in_decades": 2.5}, "250 °C": {"prefactor_THz": 4.2, "log10_of_the_rate_per_second": {"r²SCAN": 1.3, "HSE06": 0.2, "DD-PBE0": 0.0, "HISS": -0.5, "HSE06, relaxed": 0.2}, "range_in_decades": 1.8}, "400 °C": {"prefactor_THz": 4.3, "log10_of_the_rate_per_second": {"r²SCAN": 3.8, "HSE06": 3.0, "DD-PBE0": 2.8, "HISS": 2.5, "HSE06, relaxed": 3.0}, "range_in_decades": 1.4}}}], "barriers_of_the_other_hops_that_were_found,_in_r²SCAN_at_the_lower_cutoff_eV": [1.38, 2.09, 2.43]}], "note_on_the_runs": "A run of rough relaxations has up to four, with the time of all and the steps of the longest.", "run_times": ["rough r²SCAN relaxations of a search, in our DFT code, 18 runs (157 atoms): 95 to 1,420 s each on 4 vCPUs (AMD EPYC, Intel Xeon).", "rough r²SCAN bands, with their saddles and descents, in our DFT code, 48 runs (157 atoms): 207 to 4,944 s each on 4 vCPUs (AMD EPYC, Intel Xeon).", "r²SCAN saddle search and single point, in our DFT code, 4 runs (157 atoms): 180 to 424 s each on 8 vCPUs (AMD EPYC, Intel Xeon).", "single points in HSE06, DD-PBE0, HISS, with the search for lower states, in our DFT code, 8 runs (157 atoms): 39 to 53 s each on one H100.", "HSE06 saddle search and single point, in our DFT code, 4 runs (157 atoms): 24 to 62 s each on one H100.", "r²SCAN relaxation and single point, in our DFT code, 4 runs (157 atoms): 141 to 335 s each on 8 vCPUs (AMD EPYC, Intel Xeon).", "HSE06 relaxation and single point, in our DFT code, 4 runs (157 atoms): 21 to 24 s each on one H100.", "the whole cell's rough r²SCAN force constants, by finite differences, in our DFT code, 9 runs (157 atoms): 168 to 200 s each on one H100.", "single points in r²SCAN, HSE06, DD-PBE0, HISS, with the search for lower states, in our DFT code, 6 runs (157 atoms): 40 to 65 s each on one H100."]}